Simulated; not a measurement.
{"property": "local vibrational modes of a defect", "host": "zinc-blende GaSb", "formula": "GaSb", "defect": "Be on a site of Ga paired with an interstitial H", "symbol": "Be_Ga–H_i", "charge": "0", "space_group_of_the_host": "F-43m", "series": ["Local modes of an interstitial H paired with another defect, in zinc-blende GaSb", "Local modes of Be_Ga–H_i in zinc-blende GaSb, by charge", "Local modes of Be_Ga–H_i(0) across hosts"], "method": "Every value is calculated by DFT, and not measured, in the plane-wave PAW program VASP 6.6.1, and is in the meta-GGA r²SCAN unless it's under another method's name. The cell has 64 sites, on the lattice of r²SCAN in our DFT code, with a shifted 2×2×2 k-mesh, a cutoff of 500 eV and the PAW files Be, Ga_d_GW, H_GW and Sb_GW. Each run began with a rough one in PBEsol. The form and spin that it starts from were the lowest at this charge in HSE06, in a search of many sites, shapes and spins in our DFT code, on an earlier build, in which this charge is stable for some Fermi levels. That leaves out states whose carrier spreads into the host's bands. Such a search misses a lower form in about 4% of cases. r²SCAN relaxed that start, and moved each light atom (H#2 and Be#1) by ±0.02 Å along three axes. The other force constants began as the perfect supercell's in r²SCAN, with guessed springs for new bonds. Those that a local mode needs were then calculated, by further moves along it, until at least 95% of it lay along calculated moves. That analysis is by our own code. To compare methods, r²SCAN, the screened hybrid HSE06 and the GGAs PBEsol and RPBE were each set to relax the defect in a cell of 64 sites with one k-point, and to move it there along the highest of those modes, up to three (only the highest of a degenerate set), allowing for a small change in their shape. All keep that one lattice. Each method's own would change its values. A stretch's anharmonic levels solve Schrödinger's equation on r²SCAN's curve along that mode alone. That leaves out its coupling to bends, rotation and the neighbours' own motion, which matters most for H between two atoms or in a strong hydrogen bond. There is no dispersion term, spin–orbit coupling, temperature or zero-point expansion of the lattice.", "lab_check": "For modes of H, r²SCAN passed a check against 43 measured lines, mostly stretches, in Si, Ge, III–V and II–VI compounds and oxides. Taking the anharmonic fundamental where one is given, it was 3.3% off on average and 12% at worst, and its changes between defects in one host were 15% off, with the right sign in all 61 that were over 3%. Ten of those stretches have only a harmonic value, which was 5% too high on average. With the same anharmonic shifts, HSE06 was about 4% off (mostly too high), PBEsol 6% (mostly too low) and RPBE 3%. For modes of heavier atoms, r²SCAN passed a check against 45 measured lines in semiconductors, with none in an oxide. It found no mode for one. Its harmonic values of the rest were 2.0% off on average and 9% at worst, and its changes between defects in one host were 8% off, with the right sign in 269 of the 270 that were over 3%. HSE06 was about 2% off, and PBEsol and RPBE 3 to 4% too low. Over both H and heavier atoms, 45 isotope shifts were 4.6% off. Most of the measured lines were read in abstracts, reviews and tables, and no mode in a gap of the host's bands was among them.", "known_error": "No larger cell was tried in this host. In silicon, a cell of this size with this k-mesh mostly gave wavenumbers up to 3% lower than one of 216 sites, and another structure for H beside Pt or Ag. Harder PAW files at 950 eV changed 115 defects' modes by 0.5% on average and 7% at most. Moving every atom changed three defects' by at most 0.2%. A mode near a band's edge can count as local in one cell and not in another, and one can be missed if it's weakly localised, above all in a gap, or if it lies mostly on a displaced neighbour. Under 1,000 cm⁻¹ HSE06's values, which come from its forces, are now and then rough. ", "definitions": "A local mode here lies outside the perfect crystal's phonon bands (over 1% above their top, or in a gap and 2.5% clear of them), and has at least 30% of its kinetic energy on the light atoms and their neighbours. The defect's other atoms may have modes of their own, which are given apart, and only where they were calculated and lie over 2% above the bands. The point group is that of the atoms within about 3 Å of the defect, to 0.05 Å. Modes that it makes degenerate are given as one, at their mean, since the cell's shape and its k-points can split them, and can lower the point group too. Wavenumbers are harmonic unless they're called anharmonic, and are for each element's commonest isotope. Whether a mode shows in infrared absorption or Raman scattering isn't calculated. A light atom's force constants and own wavenumbers are with every other atom held, along its three principal axes, and aren't lines of a spectrum. Its quartiles are those of the wavenumbers among which its kinetic energy along that axis is shared once all atoms move. Inside the host's bands these are rough, since they rest mostly on the perfect crystal's force constants, and are no sharp lines. A small v is a vacancy.", "notes": ["With one k-point, where the methods are compared, the Be–H–Sb unit is bent in every method, with 141 to 155° at the H. On the mesh, in r²SCAN, it's straight.", "HSE06 has no value for a mode that may mix strongly with others in that method, or that it found unstable.", "PBEsol has no value for a mode that may mix strongly with others in that method, or that it found unstable.", "RPBE has no value for a mode that may mix strongly with others in that method, or that it found unstable."], "structure_in_r²SCAN": {"shape": "One Be lies 0.35 Å from a 4-fold site of Ga, with 1 H at 1.59 Å and 3 Sb at 2.44 Å. One H lies between the sites, with 1 Be at 1.59 Å and 1 Sb at 1.76 Å. Those two atoms are 1.59 Å apart.", "point_group": "C3v", "atoms_Å": {"Be#1": "0.000 0.000 0.000", "H#2": "0.919 0.914 0.914", "Sb#3": "1.934 1.933 1.934", "Sb#4": "-1.275 -1.275 1.647", "Sb#5": "-1.275 1.647 -1.275", "Sb#6": "1.648 -1.275 -1.275", "Ga#7": "3.333 0.140 3.333", "Ga#8": "3.332 3.333 0.140", "Ga#9": "0.138 3.331 3.332"}, "largest_force_left_eV/Å": 0.002}, "electrons_in_r²SCAN": {"net_spin_μB": 0, "least_gap_within_one_spin_at_the_k_point_eV": 1.01, "energies_of_other_net_spins_above_it_unrelaxed_with_64_sites_and_one_k_point_eV": {"2 μB": 1.02}}, "top_of_the_host's_phonon_bands_in_r²SCAN": "232 cm⁻¹, from the force constants of a perfect cell of 216 sites. Those lack the long-range field of the longest longitudinal optical waves, which may lie higher, or in a gap. Without that field a gap among the optical bands can also close, and a mode in it then isn't listed.", "local_modes": [{"r²SCAN_wavenumber_cm⁻¹": 1825, "degeneracy": 1, "lies": "686% above the host's phonon bands", "motion": "It mainly stretches Sb#3–H#2.", "shares_of_its_kinetic_energy": {"H#2": 0.99}, "moves_for_a_longest_of_1": {"H#2": "0.58 0.58 0.58"}, "changes_of_bonds_with_those_moves": {"Be#1–H#2": 1.02, "H#2–Sb#3": -1.01}, "direction_of_H#2's_move": "0° from a ⟨111⟩ direction", "isotopes_in_r²SCAN": [{"change": "D in place of H at H#2", "wavenumber_cm⁻¹": 1295, "shift_cm⁻¹": -529.9, "ratio_of_H's_to_D's": 1.409}], "anharmonic_in_r²SCAN": {"fundamental_cm⁻¹": "not given, as the stretch pulls on the neighbours too hard for one coordinate to describe it, which makes its harmonic value rough too", "change_in_Be#1–H#2_in_Å_and_energy_in_eV": ["-0.523 1.843", "-0.349 0.702", "-0.174 0.170", "0.000 0.000", "0.174 0.220", "0.349 1.142"]}, "by_method_with_64_sites_and_one_k_point_cm⁻¹": {"r²SCAN": 1736, "HSE06": 1780, "PBEsol": 1612, "RPBE": 1653}, "methods'_range_as_%_of_their_mean": 9.9}, {"r²SCAN_wavenumber_cm⁻¹": 483, "degeneracy": 2, "split_in_this_cell_into_cm⁻¹": [483, 483], "lies": "108% above the host's phonon bands", "shares_of_its_kinetic_energy": {"Be#1": 0.94}, "note": "In a cell of 64 sites with one k-point it changed its shape, or by over 6%, so its value is less sure, and the methods aren't compared on it."}, {"r²SCAN_wavenumber_cm⁻¹": 369, "degeneracy": 1, "lies": "59% above the host's phonon bands", "shares_of_its_kinetic_energy": {"Be#1": 0.95, "Sb#3": 0.03}, "moves_for_a_longest_of_1": {"Be#1": "-0.58 -0.58 -0.58", "H#2": "-0.02 -0.08 -0.08"}, "changes_of_bonds_with_those_moves": {"Be#1–H#2": 0.9, "H#2–Sb#3": 0.15, "Be#1–Sb#5": -0.23, "Be#1–Sb#4": -0.23, "Be#1–Sb#6": -0.23}, "direction_of_Be#1's_move": "0° from a ⟨111⟩ direction", "note": "In a cell of 64 sites with one k-point it changed its shape, or by over 6%, so its value is less sure, and the methods aren't compared on it."}, {"r²SCAN_wavenumber_cm⁻¹": 262, "degeneracy": 2, "split_in_this_cell_into_cm⁻¹": [263, 261], "lies": "13% above the host's phonon bands", "motion": "H#2 moves across its bonds to Be#1 and Sb#3: a bend, or wag.", "shares_of_its_kinetic_energy": {"H#2": 0.64, "Ga#9": 0.08, "Ga#7": 0.07, "Ga#8": 0.07, "Sb#3": 0.06}, "isotopes_in_r²SCAN": [{"change": "D in place of H at H#2", "no_value": "It then mixes with other modes, or no longer counts as local."}]}], "light_atoms_in_r²SCAN": [{"atom": "H#2", "neighbours_Å": {"Be#1": 1.587, "Sb#3": 1.763}, "angle_between_them_°": 180, "principal_axes": [{"axis": "-0.58 -0.58 -0.58", "force_constant_eV/Å²": 12.3, "own_wavenumber_cm⁻¹": 1819, "quartiles_cm⁻¹": [1830, 1830, 1830]}, {"axis": "0.00 -0.71 0.70", "force_constant_eV/Å²": 0.22, "note": "It's nearly free or unstable this way, and far from harmonic."}, {"axis": "-0.82 0.40 0.41", "force_constant_eV/Å²": 0.21, "note": "It's nearly free or unstable this way, and far from harmonic."}], "harmonic_zero_point_energy_saved_by_D_meV": 41}, {"atom": "Be#1", "neighbours_Å": {"H#2": 1.587, "Sb#5": 2.442, "Sb#4": 2.442, "Sb#6": 2.443}, "principal_axes": [{"axis": "0.22 -0.79 0.57", "force_constant_eV/Å²": 7.34, "own_wavenumber_cm⁻¹": 471, "quartiles_cm⁻¹": [480, 480, 480]}, {"axis": "0.79 -0.20 -0.58", "force_constant_eV/Å²": 7.34, "own_wavenumber_cm⁻¹": 471, "quartiles_cm⁻¹": [480, 480, 480]}, {"axis": "0.57 0.58 0.58", "force_constant_eV/Å²": 4.53, "own_wavenumber_cm⁻¹": 370, "quartiles_cm⁻¹": [370, 370, 370]}]}], "bonds_by_method_with_64_sites_and_one_k_point_Å": {"Be#1–H#2": {"r²SCAN": 1.575, "HSE06": 1.578, "PBEsol": 1.557, "RPBE": 1.528}}, "host_crystal": {"primitive_cell_Å": ["3.0663 -3.0663 0.0000", "-3.0662 0.0000 -3.0659", "3.0663 3.0663 0.0000"], "supercell_matrices": {"64 sites": [[2, 4, 2], [2, 0, 2], [2, 0, -2]]}}, "run_times": ["r²SCAN relaxation, force constants and local modes, in VASP, in the small cell, on a 2×2×2 k-mesh (65 atoms): 8,700 s on 32 vCPUs (AMD EPYC).", "r²SCAN relaxation and displacements, in VASP, in the small cell (65 atoms): 2,264 s on 16 vCPUs (AMD EPYC).", "HSE06 relaxation and displacements, in VASP, in the small cell (65 atoms): 2,808 s on 32 vCPUs (AMD EPYC).", "PBEsol relaxation and displacements, in VASP, in the small cell (65 atoms): 944 s on 16 vCPUs (AMD EPYC).", "RPBE relaxation and displacements, in VASP, in the small cell (65 atoms): 778 s on 16 vCPUs (Intel Xeon).", "r²SCAN single point at another spin, in VASP, in the small cell (65 atoms): 177 s on 32 vCPUs (AMD EPYC)."]}